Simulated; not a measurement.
{"material": "R-3m KNdS₂(0001) on P-3m1 Ge₂Sb₂Te₅(0001)", "family": "junctions of semiconductors and insulators", "design": {"substrate": "Ge2Sb2Te5", "film": "KNdS2", "fit": 1}, "method": "One abrupt interface between two stoichiometric slabs in vacuum, at 0 K, with the film strained to the substrate. Indices are on the axes of each space group's standard setting. Each crystal was relaxed beforehand in r²SCAN+rVV10 in VASP. The learned potential PET-MAD ranked its faces and endings, and with D3 chose the arrangement, and but for magnetic metals and some other magnets set the film's thinning and inner displacements and each slab's far face, which DFT holds as they are. r²SCAN+rVV10 in our DFT code (PAW, 480 eV, dipole correction) relaxed up to 6 Å on each side of the interface, and the same atoms of each slab alone, for up to three pairs of endings. The values are those of the pair with the highest work of separation less the cost of its two cuts, which is the potential's less what the bare slabs gain in DFT. Band edges are those of the unstrained bulk crystals in HSE06, plus any spin–orbit shift from r²SCAN in VASP, lined up by the atoms' potentials in each slab's middle, and followed to the interface along any field there.", "check_against_measurements": {"summary": "The valence offsets were compared with published measurements on 103 pairs, whatever face was measured, and the conduction offsets on 40, many of them derived from measured gaps. They were 0.91 and 0.93 eV off (root mean square). Half of the valence offsets were within 0.38 eV, but 19 missed by over 1 eV, and the worst by 3.9 eV. Sorted afterwards, those with a face that is said to be made neutral by a partly filled plane, or with a warning of a field, did no better than predicting no change, and those with a gap of over 6 eV were about 1.2 eV off. The work and the dipole are unchecked. About a fifth of the library was added after this comparison: most of its magnets, ordered alloys and semimetals, every crystal of over 24 atoms, and those with Pr, Nd or a noble gas.", "properties": {"valence offset": {"bar": "missed, with a mean error in a change of 0.92 eV, against a bar of 0.35 and 1.76 for predicting no change", "least_change_taken_as_resolved": "0.95 eV"}, "conduction offset": {"bar": "missed, with a mean error in a change of 0.70 eV, against a bar of 0.35 and 1.42 for predicting no change", "least_change_taken_as_resolved": "0.95 eV"}}}, "warnings": ["Spin–orbit coupling may close or invert Ge₂Sb₂Te₅'s gap, which these edges don't allow for, so they may be out by a few tenths of an eV.", "The 4f electrons of Nd are held in the core, as for a trivalent atom, by pslibrary's PAW files with an added f projector that was set by agreement with VASP.", "Ge₂Sb₂Te₅ is a small ordered cell, which stands for a crystal whose mixed atoms are usually disordered. Its gap and band edges may differ from a random one's by a few tenths of an eV.", "In real KNdS₂, 4f levels can lie inside this gap, which may then be narrower, and neither code has them.", "Nothing tests how far the two crystals would react in time, or whether this interface could be grown. Other faces, endings or oxygen contents can give very different values."], "caution": "Some of these results are doubtful; see the notes after them.", "substrate": {"formula": "Ge2Sb2Te5", "space_group": "P-3m1", "lattice_lengths_A": [4.243, 4.243, 17.33], "face": "(0001)", "cells_in_the_ending": 1, "outer_planes_before_relaxing": "Te, Sb at 1.7 Å", "on_the_relaxed_bare_face": "each element's outermost atom lies at a depth of 0.0 Å for Te, 1.7 Å for Sb and 5.4 Å for Ge", "hse06_gap_eV": 0.33, "r2scan_rvv10_gap_without_spin_orbit_coupling_eV": 0.37, "spin_orbit_coupling_included": true, "bare_ionisation_energy_eV": 4.69, "bare_electron_affinity_eV": 4.36}, "film": {"formula": "KNdS2", "space_group": "R-3m", "lattice_lengths_A": [4.172, 4.172, 21.868], "face": "(0001)", "cells_in_the_ending": 2, "outer_planes_before_relaxing": "K, S₂ at 2.1 Å", "on_the_relaxed_bare_face": "each element's outermost atom lies at a depth of 0.0 Å for K, 1.7 Å for S and 3.2 Å for Nd", "note": "The lattice lengths are the unstrained crystal's, and the bare levels the strained film's.", "hse06_gap_eV": 3.07, "r2scan_rvv10_gap_without_spin_orbit_coupling_eV": 2.53, "spin_orbit_coupling_included": true, "bare_ionisation_energy_eV": 2.95, "bare_electron_affinity_eV": -0.12}, "fit": "2 cells of KNdS₂(0001) on 2 of Ge₂Sb₂Te₅(0001), with [11-20] along [11-20], in 31.2 Å² and 60 atoms; the film is strained by +1.7% and +1.7% in the plane and −1.6% along its normal", "values": {"valence_offset_eV": 0.16, "conduction_offset_eV": 2.9, "work_of_separation_J_per_m2": 0.23, "shortest_distance_across_A": 3.65, "interface_dipole_eV": -1.58, "alignment": "staggered (type II), with the lower conduction edge in Ge₂Sb₂Te₅ and the higher valence edge in KNdS₂"}, "standard_errors": {"valence_offset_eV": 0.2, "conduction_offset_eV": 0.2, "interface_dipole_eV": 0.2}, "definitions": {"valence_offset_eV": "The film's valence edge less the substrate's.", "conduction_offset_eV": "The film's conduction edge less the substrate's.", "work_of_separation_J_per_m2": "The energy to part the interface into two relaxed slabs, with the film still strained.", "shortest_distance_across_A": "The shortest distance between an atom of the substrate and one of the film.", "interface_dipole_eV": "How far joining raises the film's levels against the substrate's, from where a common vacuum level puts them.", "standard_errors": "Rough allowances for tied endings, a field in a slab, charge in r²SCAN's bands or a semimetal's gap on the k-mesh. They aren't statistical, and leave out the method's own error."}, "search": ["the learned potential PET-MAD, with D3's dispersion, relaxed 32 placings, and has a work of separation of 0.47 J/m² for this one", "Ge₂Sb₂Te₅ ends, before relaxing and in one cell of its face, in Te, Sb at 1.7 Å", "KNdS₂(0001) is made neutral by a partly filled outer plane, and ends, before relaxing and in 2 cells of its face, in K, S₂ at 2.1 Å", "the potential has no spin, and was given La in place of Nd"], "other_endings": [], "bonding": "shortest distance across 3.65 Å (K–Te, the film's atom first); contacts within 1.17 times their covalent radii and 0.7 Å of both atoms' shortest: K–Te 9.6 per nm² at 3.65–3.70 Å", "structure": {"cell_A": [[4.243, 0.0, 0.0], [0.0, 7.35, 0.0], [0.0, 0.0, 69.12]], "symbols": "Te Sb Te Ge Te Ge Te Sb Te Te Sb Te Ge Te Ge Te Sb Te Te Sb Te Ge Te Ge Te Sb Te Te Sb Te Ge Te Ge Te Sb Te K S S Nd Nd S S K K S S Nd Nd S S K K S S Nd Nd S S K", "substrate_atoms": 36, "positions_from_the_learned_potential_A": [[2.12, 1.23, 6.93], [0.01, 0.0, 8.63], [0.0, 2.45, 10.65], [2.12, 1.22, 12.31], [0.0, 0.0, 14.03], [4.24, 2.45, 15.75], [2.12, 1.22, 17.41], [0.0, 0.0, 19.44], [4.24, 2.45, 21.14], [2.12, 1.22, 24.25], [0.0, 0.0, 25.95], [4.24, 2.45, 27.98], [2.12, 1.22, 29.64], [0.0, 0.0, 31.36], [4.24, 2.45, 33.08], [2.12, 1.23, 34.76], [4.24, 0.03, 36.75], [4.24, 2.48, 38.49], [0.0, 4.9, 6.93], [2.13, 3.68, 8.63], [2.12, 6.13, 10.65], [0.0, 4.9, 12.31], [2.12, 3.67, 14.03], [2.12, 6.12, 15.75], [0.0, 4.9, 17.41], [2.12, 3.67, 19.44], [2.12, 6.12, 21.14], [0.0, 4.9, 24.25], [2.12, 3.67, 25.95], [2.12, 6.12, 27.98], [0.0, 4.9, 29.64], [2.12, 3.67, 31.36], [2.12, 6.12, 33.08], [4.24, 4.9, 34.76], [2.12, 3.65, 36.75], [2.11, 6.11, 38.45], [4.23, 0.04, 62.19], [4.23, 2.43, 60.37], [2.11, 6.16, 60.45], [4.23, 4.88, 58.9], [2.11, 1.25, 58.81], [4.23, 7.32, 57.3], [2.11, 3.71, 57.31], [2.11, 6.13, 55.24], [4.23, 2.45, 55.24], [2.11, 1.23, 53.16], [4.23, 4.9, 53.16], [2.11, 3.68, 51.66], [4.23, 0.01, 51.66], [2.11, 6.13, 50.16], [4.23, 2.46, 50.16], [4.23, 4.9, 48.07], [2.11, 1.23, 48.07], [4.23, 0.03, 46.08], [2.11, 3.65, 46.06], [4.23, 2.47, 44.43], [2.11, 6.11, 44.53], [4.23, 4.94, 43.03], [2.11, 1.19, 42.96], [4.23, 7.32, 41.07]], "relaxed_positions_A": [[2.12, 1.23, 6.93], [0.01, 0.0, 8.63], [0.0, 2.45, 10.65], [2.12, 1.22, 12.31], [0.0, 0.0, 14.03], [4.24, 2.45, 15.75], [2.12, 1.22, 17.41], [0.0, 0.0, 19.44], [4.24, 2.45, 21.14], [2.12, 1.22, 24.25], [0.0, 0.0, 25.95], [4.24, 2.45, 27.98], [2.12, 1.22, 29.64], [0.0, 0.0, 31.36], [4.24, 2.45, 33.08], [2.12, 1.23, 34.77], [4.24, 0.06, 36.77], [4.24, 2.49, 38.5], [0.0, 4.9, 6.93], [2.13, 3.68, 8.63], [2.12, 6.13, 10.65], [0.0, 4.9, 12.31], [2.12, 3.67, 14.03], [2.12, 6.12, 15.75], [0.0, 4.9, 17.41], [2.12, 3.67, 19.44], [2.12, 6.12, 21.14], [0.0, 4.9, 24.25], [2.12, 3.67, 25.95], [2.12, 6.12, 27.98], [0.0, 4.9, 29.64], [2.12, 3.67, 31.36], [2.12, 6.12, 33.08], [4.24, 4.91, 34.77], [2.12, 3.67, 36.76], [2.12, 6.13, 38.46], [4.24, 0.03, 62.2], [4.24, 2.42, 60.38], [2.11, 6.16, 60.45], [4.23, 4.88, 58.91], [2.11, 1.24, 58.82], [4.23, 7.32, 57.31], [2.11, 3.7, 57.31], [2.11, 6.12, 55.25], [4.23, 2.45, 55.25], [2.11, 1.22, 53.16], [4.23, 4.9, 53.16], [2.11, 3.67, 51.66], [4.23, -0.0, 51.66], [2.11, 6.12, 50.16], [4.23, 2.45, 50.16], [4.23, 4.9, 48.08], [2.11, 1.22, 48.08], [4.23, 0.02, 46.01], [2.11, 3.65, 45.99], [4.23, 2.47, 44.44], [2.11, 6.1, 44.53], [4.23, 4.92, 43.03], [2.11, 1.19, 42.98], [4.24, 7.31, 41.19]], "largest_force_eV_per_A": 0.012}, "notes_on_the_results": {"warnings": ["KNdS₂'s bare levels, and so the dipole, are those of its partly filled plane, and may be far from a real surface's. So may the line-up, where the crystals hardly bond.", "In r²SCAN's narrower gaps the two crystals' bands overlap, so charge that passes between them may make the offsets too small."]}, "run_times": ["structure search with the learned potential PET-MAD and D3 (60 atoms): 151 s on 16 vCPUs (Intel Xeon).", "r²SCAN+rVV10 potentials and edges of a bulk crystal in our DFT code, 2 runs (4 to 9 atoms): 8 to 9 s each on 16 vCPUs (AMD EPYC, Intel Xeon).", "HSE06 band edges of a bulk crystal in our DFT code (9 atoms): 17 s on 16 vCPUs (AMD EPYC).", "HSE06 band edges of a bulk crystal in our DFT code (4 atoms): 13 s on 16 vCPUs (AMD EPYC).", "r²SCAN+rVV10 relaxation of a slab in our DFT code, 3 runs (24 to 60 atoms): 36 to 740 s each on 16 vCPUs (AMD EPYC, Intel Xeon).", "r²SCAN+rVV10 single point of a slab in our DFT code, 3 runs (24 to 60 atoms): 23 to 471 s each on 16 vCPUs (AMD EPYC, Intel Xeon)."]}